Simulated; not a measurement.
{"series": "Paramagnetic pairs with O on a site of N in β-Si₃N₄, at the charge -1", "what_changes": "its partner (a small v is a vacancy)", "about": "These values are gathered from the members' own records, and the series may have further members that aren't given here. A pair of members is compared in the methods that have both. The methods disagree on it if two put it in opposite orders, each by more than any stated margin, and it's otherwise too close to tell if one is within that margin. Signs are counted likewise. A percentage is null where the mean size is within the margin. Agreement between methods doesn't show that they're right.", "quantities": [{"quantity": "the principal hyperfine coupling of ¹⁴N, for the shell and along the axis where it's largest in HSE06, in MHz", "methods_and_checks": ["These are calculated by DFT in VASP, in HSE06, a dielectric-dependent PBE0, r²SCAN and PBEsol, all at HSE06's static structure, with no spin–orbit coupling. Even in the hybrids, a small isotropic part can be off by tens of per cent or more for that reason, as each record's tests on radicals show. Each cell has one k-point. For the same spin density a coupling goes as 1/S. Against measured couplings, HSE06's median error in size was 7% for nuclei other than transition-metal guests' own, which passed our check, and 39% for those, which missed it: d³ and d⁵ ions were too small, and the d⁷ and d⁸ ions of Co, Ni and Cu too large."], "members": [{"member": "B_Si, S = 1/2", "note": "on site 2 of N's 2 kinds (3 Si at a mean 1.74 Å in the crystal); never the lowest charge", "HSE06": 20.8, "DD-PBE0": 20.8, "r²SCAN": 21.9, "PBEsol": 20.2}, {"member": "P_Si, S = 1/2", "note": "on site 1 of N's 2 kinds (3 Si at a mean 1.73 Å in the crystal); never the lowest charge", "HSE06": 44.5, "DD-PBE0": 44.5, "r²SCAN": 47.6, "PBEsol": 39.4}, {"member": "Si_N, S = 1/2", "note": "on site 2 of N's 2 kinds (3 Si at a mean 1.74 Å in the crystal) and site 2 of N's 2 kinds (3 Si at a mean 1.74 Å in the crystal)", "HSE06": 18.7, "DD-PBE0": 18.7, "r²SCAN": 20.4, "PBEsol": 17.4}, {"member": "v_N, S = 1/2", "note": "on site 1 of N's 2 kinds (3 Si at a mean 1.73 Å in the crystal) and site 2 of N's 2 kinds (3 Si at a mean 1.74 Å in the crystal)", "HSE06": 9.28, "DD-PBE0": 9.3, "r²SCAN": 10.1, "PBEsol": 9.96}], "agreement": {"margin": 1.0, "all methods": {"on_each_member's_sign": {"agree": 4, "disagree": 0}, "on_each_pair's_order": {"agree": 6, "disagree": 0}}, "DD-PBE0 against HSE06": {"on_each_member's_sign": {"agree": 4, "disagree": 0}, "on_each_pair's_order": {"agree": 6, "disagree": 0}, "mean_difference": 0.005, "mean_absolute_difference_as_percent_of_the_mean_size": 0.0, "mean_absolute_difference_in_changes_between_members_as_percent_of_their_mean_size": 0.1}, "r²SCAN against HSE06": {"on_each_member's_sign": {"agree": 4, "disagree": 0}, "on_each_pair's_order": {"agree": 6, "disagree": 0}, "mean_difference": 1.68, "mean_absolute_difference_as_percent_of_the_mean_size": 7.2, "mean_absolute_difference_in_changes_between_members_as_percent_of_their_mean_size": 6.9}, "PBEsol against HSE06": {"on_each_member's_sign": {"agree": 4, "disagree": 0}, "on_each_pair's_order": {"agree": 6, "disagree": 0}, "mean_difference": -1.58, "mean_absolute_difference_as_percent_of_the_mean_size": 8.2, "mean_absolute_difference_in_changes_between_members_as_percent_of_their_mean_size": 16.7}}}, {"quantity": "the principal hyperfine coupling of ²⁹Si, for the shell and along the axis where it's largest in HSE06, in MHz", "methods_and_checks": ["These are calculated by DFT in VASP, in HSE06, a dielectric-dependent PBE0, r²SCAN and PBEsol, all at HSE06's static structure, with no spin–orbit coupling. Even in the hybrids, a small isotropic part can be off by tens of per cent or more for that reason, as each record's tests on radicals show. Each cell has one k-point. For the same spin density a coupling goes as 1/S. Against measured couplings, HSE06's median error in size was 7% for nuclei other than transition-metal guests' own, which passed our check, and 39% for those, which missed it: d³ and d⁵ ions were too small, and the d⁷ and d⁸ ions of Co, Ni and Cu too large."], "members": [{"member": "B_Si, S = 1/2", "note": "on site 2 of N's 2 kinds (3 Si at a mean 1.74 Å in the crystal); never the lowest charge", "HSE06": -144.0, "DD-PBE0": -144.0, "r²SCAN": -151.0, "PBEsol": -149.0}, {"member": "P_Si, S = 1/2", "note": "on site 1 of N's 2 kinds (3 Si at a mean 1.73 Å in the crystal); never the lowest charge", "HSE06": -38.6, "DD-PBE0": -38.5, "r²SCAN": -40.0, "PBEsol": -43.5}, {"member": "Si_N, S = 1/2", "note": "on site 2 of N's 2 kinds (3 Si at a mean 1.74 Å in the crystal) and site 2 of N's 2 kinds (3 Si at a mean 1.74 Å in the crystal)", "HSE06": -1157.0, "DD-PBE0": -1159.0, "r²SCAN": -1183.0, "PBEsol": -1056.0}, {"member": "v_N, S = 1/2", "note": "on site 1 of N's 2 kinds (3 Si at a mean 1.73 Å in the crystal) and site 2 of N's 2 kinds (3 Si at a mean 1.74 Å in the crystal)", "HSE06": -392.0, "DD-PBE0": -391.0, "r²SCAN": -447.0, "PBEsol": -350.0}], "agreement": {"margin": 1.0, "all methods": {"on_each_member's_sign": {"agree": 4, "disagree": 0}, "on_each_pair's_order": {"agree": 6, "disagree": 0}}, "DD-PBE0 against HSE06": {"on_each_member's_sign": {"agree": 4, "disagree": 0}, "on_each_pair's_order": {"agree": 6, "disagree": 0}, "mean_difference": -0.225, "mean_absolute_difference_as_percent_of_the_mean_size": 0.2, "mean_absolute_difference_in_changes_between_members_as_percent_of_their_mean_size": 0.3}, "r²SCAN against HSE06": {"on_each_member's_sign": {"agree": 4, "disagree": 0}, "on_each_pair's_order": {"agree": 6, "disagree": 0}, "mean_difference": -22.4, "mean_absolute_difference_as_percent_of_the_mean_size": 5.2, "mean_absolute_difference_in_changes_between_members_as_percent_of_their_mean_size": 5.0}, "PBEsol against HSE06": {"on_each_member's_sign": {"agree": 4, "disagree": 0}, "on_each_pair's_order": {"agree": 6, "disagree": 0}, "mean_difference": 33.3, "mean_absolute_difference_as_percent_of_the_mean_size": 8.8, "mean_absolute_difference_in_changes_between_members_as_percent_of_their_mean_size": 10.1}}}]}